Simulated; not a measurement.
{"formula": "P2TeO7", "space_group": "P-1", "property": "phonon spectrum", "method": {"name": "harmonic phonons by finite displacements in r²SCAN+rVV10", "program": "The DFT code for the forces and phonopy 4.13 for the interpolation, with our own scripts for the force constants and sums", "known_error": "In our tests of r²SCAN on insulators without moments, the highest optical frequency at Γ, without any longitudinal shift, was typically 1.3% from the measured one (91 crystals) and the entropy at 298 K 1.2% (62), with nine in ten within about 6 and 4%, but one soft polar mode was 30% too low."}, "notes": ["The force constants are from frozen waves at 12 distinct wavevectors, on a superlattice that is at least 13 Å across.", "The LO–TO splitting is from Born charges and ε∞ found by perturbation theory with r²SCAN.", "The optical frequencies at Γ are without the shift of the longitudinal modes.", "The sums over the modes are given whether or not the crystal survives to each temperature, and leave out anharmonicity and thermal expansion.", "An instability between the calculated wavevectors could be missed, as could a weak one to a uniform strain.", "The Debye temperature is that of a Debye spectrum with the same mean frequency, and can lie far from the usual one, which rests on the sound waves.", "Wavevectors q are in the reciprocal axes of the conventional cell.", "The values leave out spin–orbit coupling.", "The remaining notes are on the crystal's structure and ground state.", "The gap in r²SCAN+rVV10 is typically 20 to 30% too narrow, by our tests.", "With spin–orbit coupling a gap in r²SCAN+rVV10 is usually too narrow, so it needn't be nearer the real one than the gap without."], "caution": "Some of these results are doubtful; see the notes after them.", "structure": {"cell": {"a": 5.156, "b": 6.889, "c": 7.999, "alpha": 69.22, "beta": 78.84, "gamma": 87.96}, "sites": [["P", "2i", 0.2097, 0.1246, 0.1559], ["P", "2i", 0.1999, 0.4648, 0.2815], ["Te", "2i", 0.2807, 0.2143, 0.7054], ["O", "2i", 0.0457, 0.315, 0.4563], ["O", "2i", 0.0833, 0.9465, 0.769], ["O", "2i", 0.0535, 0.6675, 0.1974], ["O", "2i", 0.2162, 0.3639, 0.1253], ["O", "2i", 0.2969, 0.1115, 0.9666], ["O", "2i", 0.3877, 1.0096, 0.2831], ["O", "2i", 0.4806, 0.5126, 0.2878]], "relaxed_in": "r²SCAN+rVV10", "starting_structure": "a guess, made by putting other elements into another crystal's structure, and relaxing or resizing it with learned potentials"}, "values": {"has_imaginary_modes": false, "highest_frequency_cm-1": 1246, "optical_frequencies_at_gamma_cm-1": [67, 78, 99, 103, 123, 135, 138, 140, 148, 173, 184, 194, 201, 211, 233, 234, 241, 259, 271, 294, 301, 317, 347, 363, 373, 391, 396, 408, 456, 457, 465, 473, 505, 519, 524, 534, 544, 578, 582, 624, 642, 742, 761, 890, 896, 982, 993, 1019, 1022, 1037, 1052, 1076, 1083, 1112, 1116, 1140, 1201], "highest_longitudinal_frequency_at_gamma_cm-1": 1246, "frequencies_at_zone_boundary_cm-1": {"q = (1/2, 1/2, 0)": [30, 55, 68, 70, 83, 117, 118, 132, 136, 150, 170, 178, 179, 186, 197, 209, 212, 222, 240, 241, 254, 269, 296, 298, 306, 333, 350, 351, 395, 410, 421, 457, 460, 465, 488, 503, 517, 531, 541, 557, 585, 598, 627, 632, 746, 750, 894, 913, 984, 988, 1007, 1034, 1050, 1062, 1085, 1088, 1127, 1136, 1195, 1198], "q = (0, 1/2, 0)": [33, 66, 74, 81, 97, 102, 130, 133, 135, 145, 146, 166, 175, 184, 190, 205, 212, 229, 238, 246, 259, 287, 296, 312, 329, 345, 363, 370, 390, 398, 408, 446, 474, 481, 499, 509, 526, 528, 530, 537, 583, 586, 627, 635, 740, 757, 910, 966, 994, 1003, 1008, 1031, 1045, 1051, 1060, 1104, 1114, 1134, 1184, 1207], "q = (0, 1/2, 1/2)": [36, 47, 69, 82, 99, 111, 111, 137, 139, 150, 157, 163, 174, 176, 196, 205, 214, 216, 246, 255, 256, 277, 302, 315, 325, 350, 365, 368, 390, 399, 410, 451, 474, 480, 486, 508, 518, 533, 534, 542, 583, 586, 626, 629, 750, 753, 910, 966, 993, 1008, 1013, 1044, 1050, 1055, 1087, 1099, 1115, 1116, 1132, 1229], "q = (0, 0, 1/2)": [37, 45, 68, 70, 72, 85, 107, 124, 134, 142, 148, 158, 171, 174, 192, 204, 215, 229, 253, 260, 264, 272, 300, 314, 327, 350, 362, 372, 393, 397, 413, 454, 461, 467, 488, 499, 512, 526, 542, 543, 582, 584, 626, 639, 754, 760, 890, 897, 984, 989, 1028, 1029, 1039, 1062, 1079, 1090, 1126, 1128, 1196, 1226], "q = (1/2, 1/2, 1/2)": [50, 72, 87, 90, 101, 117, 120, 123, 131, 140, 160, 172, 189, 192, 204, 212, 222, 223, 230, 240, 244, 265, 301, 306, 315, 332, 354, 354, 395, 411, 427, 448, 461, 463, 483, 507, 521, 521, 551, 554, 587, 594, 619, 634, 747, 750, 896, 912, 985, 986, 1006, 1031, 1049, 1064, 1081, 1107, 1131, 1136, 1172, 1217], "q = (1/2, 0, 1/2)": [70, 71, 82, 98, 103, 116, 122, 124, 130, 159, 168, 186, 186, 204, 206, 215, 236, 238, 246, 252, 259, 287, 300, 305, 331, 332, 341, 367, 388, 388, 421, 446, 453, 457, 483, 501, 525, 526, 535, 540, 592, 594, 623, 639, 750, 756, 899, 909, 989, 1004, 1025, 1039, 1042, 1050, 1069, 1075, 1123, 1134, 1204, 1226], "q = (1/2, 0, 0)": [71, 82, 86, 101, 104, 112, 124, 128, 129, 151, 173, 178, 183, 190, 216, 217, 231, 248, 249, 259, 265, 269, 298, 304, 316, 337, 337, 355, 391, 394, 418, 443, 454, 456, 495, 503, 513, 527, 538, 544, 585, 600, 628, 640, 746, 757, 899, 908, 989, 1004, 1017, 1037, 1038, 1047, 1077, 1088, 1133, 1138, 1189, 1222]}, "dispersion_cm-1": {"(ζ, 0, 0)": {"ζ = 0": [0, 0, 0, 67, 78, 99, 123, 130, 138, 138, 148, 158, 184, 194, 194, 211, 212, 233, 236, 259, 271, 288, 294, 301, 321, 347, 366, 373, 391, 396, 414, 457, 462, 465, 480, 505, 519, 524, 534, 551, 578, 582, 628, 642, 742, 761, 890, 896, 982, 1014, 1022, 1037, 1047, 1056, 1083, 1107, 1116, 1140, 1162, 1231], "ζ = 1/4": [41, 53, 64, 96, 97, 108, 121, 132, 137, 146, 164, 169, 172, 186, 202, 216, 222, 242, 249, 254, 262, 281, 297, 302, 315, 342, 353, 366, 391, 395, 418, 449, 457, 459, 490, 502, 515, 528, 536, 547, 582, 592, 628, 641, 744, 759, 894, 902, 984, 1010, 1020, 1037, 1043, 1052, 1079, 1100, 1120, 1139, 1178, 1227], "ζ = 1/2": [71, 82, 86, 101, 104, 112, 124, 128, 129, 151, 173, 178, 183, 190, 216, 217, 231, 248, 249, 259, 265, 269, 298, 304, 316, 337, 337, 355, 391, 394, 418, 443, 454, 456, 495, 503, 513, 527, 538, 544, 585, 600, 628, 640, 746, 757, 899, 908, 989, 1004, 1017, 1037, 1038, 1047, 1077, 1088, 1133, 1138, 1189, 1222]}, "(0, ζ, 0)": {"ζ = 0": [0, 0, 0, 67, 78, 99, 108, 123, 138, 140, 142, 148, 180, 184, 194, 208, 211, 233, 235, 246, 271, 292, 300, 301, 317, 347, 363, 373, 396, 396, 408, 457, 461, 465, 501, 505, 524, 525, 534, 545, 582, 586, 628, 642, 743, 761, 890, 976, 982, 993, 1020, 1022, 1037, 1062, 1079, 1083, 1116, 1140, 1184, 1209], "ζ = 1/4*": [31, 39, 55, 71, 89, 109, 118, 120, 131, 143, 150, 165, 170, 179, 190, 200, 216, 233, 235, 249, 270, 287, 301, 303, 322, 349, 362, 371, 393, 396, 410, 449, 468, 473, 500, 506, 523, 529, 532, 541, 583, 586, 627, 638, 742, 759, 900, 969, 990, 998, 1015, 1027, 1040, 1057, 1067, 1095, 1116, 1137, 1184, 1209], "ζ = 1/2": [33, 66, 74, 81, 97, 102, 130, 133, 135, 145, 146, 166, 175, 184, 190, 205, 212, 229, 238, 246, 259, 287, 296, 312, 329, 345, 363, 370, 390, 398, 408, 446, 474, 481, 499, 509, 526, 528, 530, 537, 583, 586, 627, 635, 740, 757, 910, 966, 994, 1003, 1008, 1031, 1045, 1051, 1060, 1104, 1114, 1134, 1184, 1207]}, "(0, 0, ζ)": {"ζ = 0": [0, 0, 0, 67, 78, 99, 111, 123, 137, 138, 140, 148, 184, 194, 196, 211, 211, 233, 234, 256, 270, 271, 301, 302, 333, 347, 366, 373, 391, 396, 418, 457, 457, 465, 480, 505, 524, 525, 534, 544, 581, 582, 625, 642, 752, 761, 890, 897, 982, 996, 1022, 1028, 1037, 1064, 1083, 1090, 1116, 1140, 1195, 1225], "ζ = 1/4*": [23, 28, 37, 70, 78, 97, 106, 122, 135, 140, 144, 154, 180, 186, 193, 195, 222, 231, 245, 257, 265, 274, 294, 314, 330, 349, 364, 373, 392, 396, 416, 454, 460, 466, 483, 504, 516, 526, 537, 545, 581, 583, 625, 641, 753, 760, 890, 897, 982, 993, 1025, 1029, 1038, 1063, 1081, 1090, 1120, 1135, 1196, 1226], "ζ = 1/2": [37, 45, 68, 70, 72, 85, 107, 124, 134, 142, 148, 158, 171, 174, 192, 204, 215, 229, 253, 260, 264, 272, 300, 314, 327, 350, 362, 372, 393, 397, 413, 454, 461, 467, 488, 499, 512, 526, 542, 543, 582, 584, 626, 639, 754, 760, 890, 897, 984, 989, 1028, 1029, 1039, 1062, 1079, 1090, 1126, 1128, 1196, 1226]}}, "density_of_states": {"bin_width_cm-1": 100, "percent_of_modes": [8, 17, 13, 11, 9, 11, 3, 3, 1, 5, 10, 5, 2]}, "mean_frequency_cm-1": 500, "mean_frequency_by_element_cm-1": {"P": 636, "Te": 169, "O": 508}, "debye_temperature_of_the_mean_frequency_K": 959, "widest_gap_cm-1": 129, "branch_groups": [{"branches": 28, "range_cm-1": [0, 377], "kinetic_energy_percent": {"O": 67, "Te": 20, "P": 13}}, {"branches": 3, "range_cm-1": [387, 429], "kinetic_energy_percent": {"O": 90}}, {"branches": 9, "range_cm-1": [440, 558], "kinetic_energy_percent": {"O": 76, "P": 22}}, {"branches": 2, "range_cm-1": [578, 600], "kinetic_energy_percent": {"O": 69, "P": 28}}, {"branches": 2, "range_cm-1": [619, 642], "kinetic_energy_percent": {"O": 67, "P": 31}}, {"branches": 2, "range_cm-1": [740, 761], "kinetic_energy_percent": {"O": 56, "P": 44}}, {"branches": 14, "range_cm-1": [890, 1246], "kinetic_energy_percent": {"O": 70, "P": 30}}], "zero_point_energy_meV_per_atom": 93.0, "vibrational_free_energy_meV_per_atom": {"50 K": 93, "100 K": 91, "200 K": 83, "298 K": 69, "600 K": -6, "1000 K": -156}, "vibrational_entropy_J_per_K_mol_atoms": {"50 K": 1.4, "100 K": 4.5, "200 K": 11.1, "298 K": 16.8, "600 K": 30.0, "1000 K": 41.5}, "isochoric_heat_capacity_J_per_K_mol_atoms": {"50 K": 2.7, "100 K": 6.7, "200 K": 12.4, "298 K": 16.0, "600 K": 21.4, "1000 K": 23.5}, "isochoric_specific_heat_at_298_K_J_per_g_K": 0.532, "mean_on_site_force_constant_N_per_m": {"P": 987, "Te": 343, "O": 352}, "rms_displacement_along_one_axis_at_298_K_Å": null, "rms_displacement_along_one_axis_at_0_K_Å": null, "rms_displacement_by_axis_at_298_K_Å": null}, "measured": ["Measured on TeP2O7 (phase not stated): standard entropy 174 J/(mol K) (298 K).", "Measured on TeP2O7 (phase not stated): standard entropy 174 J/(mol K), or 17.4 J/(K·mol of atoms) (298 K)."], "ground_state": {"method": "r²SCAN+rVV10", "program": "dft", "energy_above_hull_meV_per_atom": 10, "magnetic_order": "none"}, "notes_on_the_results": {"notes": ["No mode is imaginary at the wavevectors that were calculated. Between them the interpolation dips to 14i cm⁻¹ in a few modes, which is probably its own error. Calculated directly at q = (1/8, 1/8, 1/4), where it gave 8i, the lowest mode is 26 cm⁻¹.", "The zone's boundary is listed only where a wave doubles the cell. The softest mode there has 51% of its kinetic energy on O, 31% on Te and 18% on P. O moves furthest.", "The displacements are unsettled and may be far off, and the sums at 50 to 200 K are less sure than the rest, since they rest on the longest waves, which the interpolation makes too soft.", "The dispersion's lines are in the reciprocal axes of the conventional cell, and run from Γ up to the wave that doubles the primitive cell. A point with * is interpolated, which is least sure for the lowest branches, and can make a real mode imaginary. At ζ = 0 the longitudinal modes have their shift for that direction. Here the interpolation may well make the lowest modes too soft.", "The remaining notes are on the crystal's structure and ground state.", "The crystal lies 10 meV per atom above another structure of this formula, one from our own calculations in space group P-1 too, whose strongest bonds, judged by their lengths, form layers."]}, "run_times": {"this_property": ["r²SCAN+rVV10 single point, 422 runs: from 7 s (20 atoms, 64 k-points) to 2.8 min (160 atoms, 9 k-points) on 16 vCPUs, summing to 3.8 h.", "r²SCAN DFPT permittivity and Born charges with their ground state (20 atoms, 45 k-points, further k-points of its own for the field's response): 17 s on 16 vCPUs (AMD EPYC).", "phonopy, phonon spectrum and thermal properties from given force constants (20 atoms): 12 s on 4 vCPUs (AMD EPYC).", "phonopy, phonon density of states from given force constants (20 atoms): 5 s on 4 vCPUs (AMD EPYC).", "phonopy, phonon dispersion from given force constants (20 atoms): 2 s on 4 vCPUs (AMD EPYC).", "Together these used 61 vCPU-hours."]}}